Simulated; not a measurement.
{"formula": "LaAgP2Se6", "space_group": "P-31c", "property": "lattice thermal conductivity", "of": {"temperature_K": 300}, "method": {"name": "harmonic phonons by finite displacements in r²SCAN+rVV10", "program": "Our DFT code for the forces and phonopy 4.13 for the interpolation, with our own scripts for the force constants and sums", "known_error": "In our tests of r²SCAN, 11 of 136 crystals with a measured structure had an imaginary mode, and in 7 crystals whose lowest mode was at 20i to 73i cm⁻¹, VASP's lay within 9 cm⁻¹ of it."}, "notes": ["The remaining notes are on the crystal's structure and ground state.", "r²SCAN+rVV10 puts Cu's and Ag's filled d levels too high, so such a compound's gap is typically 0.6 to 1.1 eV too narrow, and can close."], "caution": "Some of these results are doubtful; see the notes after them.", "values": {"conductivity_W_per_m_K": null}, "structure": {"cell": {"a": 6.751, "c": 13.72}, "sites": [["Ag", "2c", "1/3", "2/3", 0.25], ["La", "2a", 0, 0, 0.25], ["P", "4f", "1/3", "2/3", 0.6668], ["Se", "12i", 0.0162, 0.3668, 0.618]], "relaxed_in": "r²SCAN+rVV10", "starting_structure": "a guess, made by putting other elements into another crystal's structure, and relaxing or resizing it with learned potentials"}, "ground_state": {"method": "r²SCAN+rVV10", "program": "our DFT code", "energy_above_hull_meV_per_atom": 53, "magnetic_order": "none"}, "notes_on_the_results": {"notes": ["No conductivity was calculated, since the Boltzmann equation needs every phonon to be real.", "There are imaginary modes at 2 of the 4 wavevectors that were calculated. The lowest calculated mode is 29i cm⁻¹ at Γ. It has 51% of its kinetic energy on Se and 41% on Ag. Ag moves furthest. So the crystal would distort at 0 K, unless zero-point motion prevents it. Heat can make such a structure stable, which harmonic phonons can't show."]}, "run_times": {"this_property": ["Our DFT code, r²SCAN+rVV10 single point, 49 runs: from 25 s (20 atoms, 96 k-points) to 5.1 min (40 atoms, 48 k-points) on 16 vCPUs, summing to 1.8 h.", "Our DFT code, r²SCAN DFPT permittivity and Born charges with their ground state (20 atoms, 32 k-points, further k-points of its own for the field's response): 79 s on 16 vCPUs (Intel Xeon).", "phonopy, phonon spectrum and thermal properties from given force constants (20 atoms): 4 s on 4 vCPUs (AMD EPYC).", "phonopy, phonon density of states from given force constants (20 atoms): 2 s on 4 vCPUs (AMD EPYC).", "Together these used 29 vCPU-hours."]}}